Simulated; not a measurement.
{"formula": "SrGa2Cl8", "space_group": "P2/c", "property": "Bader charges", "method": {"name": "r²SCAN+rVV10, with Bader's analysis of the density", "program": "our DFT code", "known_error": "In our tests on over 100 crystals, our DFT code's and VASP's mean charges of an element differed by 0.01 e in the median, and by about 0.3 e at most, in perchlorates, where our DFT code's match a calculation with all the electrons."}, "notes": ["A Bader charge is not an oxidation state: in a salt it's usually smaller, and in an alloy it also counts how the atoms share the space.", "Our own script averages the atoms' charges, and gives any maximum of the density on a bond between two like atoms of a non-metal or metalloid to those atoms.", "The remaining notes are on the crystal's structure and ground state.", "The gap of a halide in r²SCAN+rVV10 is typically 25 to 35% too narrow, by our tests."], "structure": {"cell": {"a": 6.696, "b": 6.976, "c": 12.892, "beta": 92.33}, "sites": [["Sr", "2e", 0, 0.1748, 0.25], ["Ga", "4g", 0.18, 0.2536, 0.9131], ["Cl", "4g", 0.1289, 0.1637, 0.6197], ["Cl", "4g", 0.231, 0.3357, 0.0755], ["Cl", "4g", 0.2694, 0.4964, 0.3242], ["Cl", "4g", 0.3534, 0.002, 0.8695]], "relaxed_in": "r²SCAN+rVV10", "starting_structure": "a guess, made by putting other elements into another crystal's structure, and relaxing or resizing it with learned potentials"}, "values": {"mean_charges_e": {"Sr": 1.65, "Ga": 1.66, "Cl": -0.62}, "mean_basin_volumes_Å3": {"Sr": 18.6, "Ga": 10.6, "Cl": 31.9}}, "ground_state": {"method": "r²SCAN+rVV10", "program": "our DFT code", "energy_above_hull_meV_per_atom": 0, "magnetic_order": "none"}, "run_times": {"this_property": ["Our DFT code, r²SCAN+rVV10 single point with Bader charges (22 atoms, 64 k-points): 11 s on 16 vCPUs (AMD EPYC)."]}}